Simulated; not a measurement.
{"series": "The wires of Au (fcc) along [111]", "what_changes": "the diameter, and with it the cross-section's shape and any surplus element", "about": "These values are gathered from the members' own records, and the series may have further members that aren't given here. A pair of members is compared in the methods that have both. The methods disagree on it if two put it in opposite orders, each by more than any stated margin, and it's otherwise too close to tell if one is within that margin. Signs are counted likewise. A percentage is null where the mean size is within the margin. Agreement between methods doesn't show that they're right.", "quantities": [{"quantity": "the ballistic conductance per area along [111], in 1/(fΩ m²)", "methods_and_checks": [{"for": ["0.47 nm, of Au7", "0.56 nm, of Au10", "0.77 nm, of Au19", "0.99 nm, of Au31"], "about": "Plane-wave DFT in VASP, for perfect, free-standing cuts through the crystal, relaxed in r²SCAN in their shortest repeat, and scaled to each other method's lattice. PBEsol+SOC has spin–orbit coupling. Sizes are nominal. The ballistic conductance counts the open channels at 300 K, and isn't a resistivity. It hasn't been checked against measurements."}, {"for": ["1.31 nm, of Au55", "1.47 nm, of Au69"], "about": "Plane-wave DFT in VASP, for perfect, free-standing cuts through the crystal, relaxed in r²SCAN in their shortest repeat, and scaled to each other method's lattice. Sizes are nominal. The ballistic conductance counts the open channels at 300 K, and isn't a resistivity. It hasn't been checked against measurements."}], "members": [{"member": "0.47 nm, of Au7", "note": "In r²SCAN and RPBE the conductance changes by over half within 0.1 eV of the chemical potential, so a small error in the levels would move it much.", "r²SCAN": 0.878, "PBEsol": 0.9, "RPBE": 0.836, "PBEsol+SOC": 0.475}, {"member": "0.56 nm, of Au10", "note": "An atom moved by 0.8 Å from the ideal cut, so this has partly rebuilt itself, and may no longer have the named faces or the crystal's packing.", "r²SCAN": 0.945, "PBEsol": 0.966, "RPBE": 0.913, "PBEsol+SOC": 0.966}, {"member": "0.77 nm, of Au19", "note": "An atom moved by 0.6 Å from the ideal cut, so this has partly rebuilt itself, and may no longer have the named faces or the crystal's packing.", "r²SCAN": 0.654, "PBEsol": 0.671, "RPBE": 0.626, "PBEsol+SOC": 0.653}, {"member": "0.99 nm, of Au31", "r²SCAN": 0.798, "PBEsol": 0.818, "RPBE": 0.742, "PBEsol+SOC": 0.749}, {"member": "1.31 nm, of Au55", "r²SCAN": 0.736, "PBEsol": 0.738, "RPBE": 0.707}, {"member": "1.47 nm, of Au69", "r²SCAN": 0.596, "PBEsol": 0.621, "RPBE": 0.548}], "agreement": {"margin": 0.03, "all methods": {"on_each_member's_sign": {"agree": 6, "disagree": 0}, "on_each_pair's_order": {"agree": 13, "disagree": 2}}, "PBEsol against r²SCAN": {"on_each_member's_sign": {"agree": 6, "disagree": 0}, "on_each_pair's_order": {"agree": 15, "disagree": 0}, "mean_difference": 0.0178, "mean_absolute_difference_as_percent_of_the_mean_size": 2.3, "mean_absolute_difference_in_changes_between_members_as_percent_of_their_mean_size": 5.3}, "RPBE against r²SCAN": {"on_each_member's_sign": {"agree": 6, "disagree": 0}, "on_each_pair's_order": {"agree": 15, "disagree": 0}, "mean_difference": -0.0392, "mean_absolute_difference_as_percent_of_the_mean_size": 5.1, "mean_absolute_difference_in_changes_between_members_as_percent_of_their_mean_size": 8.4}, "PBEsol+SOC against r²SCAN": {"on_each_member's_sign": {"agree": 4, "disagree": 0}, "on_each_pair's_order": {"agree": 4, "disagree": 2}, "mean_difference": -0.108, "mean_absolute_difference_as_percent_of_the_mean_size": 14.5, "mean_absolute_difference_in_changes_between_members_as_percent_of_their_mean_size": 138.5}}}, {"quantity": "the excess energy over the bulk and any surplus element, for the nominal surface, in J/m²", "methods_and_checks": [{"for": ["0.47 nm, of Au7", "0.56 nm, of Au10", "0.77 nm, of Au19", "0.99 nm, of Au31"], "about": "Plane-wave DFT in VASP, for perfect, free-standing cuts through the crystal, relaxed in r²SCAN in their shortest repeat, and scaled to each other method's lattice. PBEsol+SOC has spin–orbit coupling. Sizes are nominal. The ballistic conductance counts the open channels at 300 K, and isn't a resistivity. It hasn't been checked against measurements."}, {"for": ["1.31 nm, of Au55", "1.47 nm, of Au69"], "about": "Plane-wave DFT in VASP, for perfect, free-standing cuts through the crystal, relaxed in r²SCAN in their shortest repeat, and scaled to each other method's lattice. Sizes are nominal. The ballistic conductance counts the open channels at 300 K, and isn't a resistivity. It hasn't been checked against measurements."}], "members": [{"member": "0.47 nm, of Au7", "note": "In r²SCAN and RPBE the conductance changes by over half within 0.1 eV of the chemical potential, so a small error in the levels would move it much.", "r²SCAN": 1.35, "PBEsol": 1.49, "RPBE": 0.85}, {"member": "0.56 nm, of Au10", "note": "An atom moved by 0.8 Å from the ideal cut, so this has partly rebuilt itself, and may no longer have the named faces or the crystal's packing.", "r²SCAN": 1.16, "PBEsol": 1.3, "RPBE": 0.71}, {"member": "0.77 nm, of Au19", "note": "An atom moved by 0.6 Å from the ideal cut, so this has partly rebuilt itself, and may no longer have the named faces or the crystal's packing.", "r²SCAN": 1.14, "PBEsol": 1.32, "RPBE": 0.69}, {"member": "0.99 nm, of Au31", "r²SCAN": 1.14, "PBEsol": 1.3, "RPBE": 0.7}, {"member": "1.31 nm, of Au55", "r²SCAN": 1.09, "PBEsol": 1.25, "RPBE": 0.67}, {"member": "1.47 nm, of Au69", "r²SCAN": 1.09, "PBEsol": 1.25, "RPBE": 0.67}], "agreement": {"margin": 0.03, "all methods": {"on_each_member's_sign": {"agree": 6, "disagree": 0}, "on_each_pair's_order": {"agree": 7, "disagree": 0, "too_close_to_tell": 8}}, "PBEsol against r²SCAN": {"on_each_member's_sign": {"agree": 6, "disagree": 0}, "on_each_pair's_order": {"agree": 11, "disagree": 0, "too_close_to_tell": 4}, "mean_difference": 0.157, "mean_absolute_difference_as_percent_of_the_mean_size": 13.5, "mean_absolute_difference_in_changes_between_members_as_percent_of_their_mean_size": 17.2}, "RPBE against r²SCAN": {"on_each_member's_sign": {"agree": 6, "disagree": 0}, "on_each_pair's_order": {"agree": 7, "disagree": 0, "too_close_to_tell": 8}, "mean_difference": -0.447, "mean_absolute_difference_as_percent_of_the_mean_size": 38.5, "mean_absolute_difference_in_changes_between_members_as_percent_of_their_mean_size": 33.1}}}]}